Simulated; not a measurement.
{"formula": "Sr4Ru6O18F", "space_group": "I23", "property": "altermagnetism and spin splitting", "method": {"name": "r²SCAN", "program": "dft", "known_error": "Its classing of a given order agreed with a second analysis for all 137 antiferromagnets in our tests, so it is as sure as the calculated order and structure."}, "notes": ["These values belong to the calculated collinear order, which may well not be the real one, and another order would have others.", "The remaining notes are on the crystal's structure and ground state.", "Without a U, r²SCAN can turn an insulating oxide or halide with moments into a metal.", "r²SCAN can give a metal moments that are too large, or that the real one lacks, and can choose the wrong order."], "caution": "The crystal's structure or ground state is in some doubt; see the notes after the results.", "structure": {"cell": {"a": 9.125}, "sites": [["Sr", "8c", 0.1646, 0.1646, 0.1646], ["Ru", "12e", 0.1394, 0.5, 0], ["O", "12d", 0.3353, 0, 0], ["O", "24f", 0.0114, 0.2894, 0.6481], ["F", "2a", 0, 0, 0]], "relaxed_in": "r²SCAN", "starting_structure": "a guess, made by putting other elements into another crystal's structure, and relaxing or resizing it with learned potentials"}, "values": {"is_altermagnet": false, "largest_spin_moment_within_a_sphere_μB": 0.86}, "ground_state": {"method": "r²SCAN", "program": "dft", "energy_above_hull_meV_per_atom": 4, "magnetic_order": "antiferromagnetic", "kind_of_order_is_decided_in_this_method": false}, "notes_on_the_results": {"notes": ["In the calculated order, spins are parallel out to 2.54 Å, and opposed in all of the Ru–Ru pairs at 3.53 Å. The real crystal's pattern can be another.", "It isn't an altermagnet, since a translation takes one spin's atoms to the other's, which makes the two spins' bands the same at every k-point. None of the orders that were searched is one.", "The remaining notes are on the crystal's structure and ground state.", "The magnetic order is undecided, since the lowest states are too close to rank with confidence.", "The ground state's Fermi level lies about 0.2 eV above a gap of about 0.4 eV, with 2 electrons between them for every 58 atoms.", "The ground state leaves out spin–orbit coupling, which is strong on Ru, and can change or remove the moments, and with them the order and any gap."]}}